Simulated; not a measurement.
{"formula": "Fr3TlF6", "space_group": "P2_1/c", "property": "relaxed structure and formation energy", "method": {"name": "r²SCAN", "program": "our DFT code", "known_error": "On oxides and halides in our tests, it missed measured formation enthalpies by 0.07 eV per atom and volumes by 1% on average."}, "notes": ["DFT took every step of the relaxation. No distortion of lower symmetry was looked for, except any that an order of spins or orbitals brings, so the crystal may be unstable against one.", "The values with spin–orbit coupling rest on a further run, with no atom moved. All the others leave it out. In our tests on six compounds, our DFT code and VASP differed by 0.01 eV per atom on average in the coupling's effect on the formation energy.", "The hull is built from a list of measured and predicted phases of these elements, in the same method. Most of those were relaxed by a learned potential and then loosely by DFT, which in a few left the potential's cell as it was.", "A label such as Fr1 counts that element's sites, in the structure's order.", "The formation energy is relative to bcc Fr (a calculated form, as the solid has never been made), hcp Tl and F₂ molecules.", "Rough estimates, from structures that learned potentials relaxed, put some other structures of this formula higher, and DFT didn't calculate them.", "Nearly all the compounds of Fr from which the hull is built are copies of like elements' compounds, so a missing competing phase is likelier than usual.", "Francium has no stable isotope, so this crystal is radioactive.", "The gap of a halide in r²SCAN is typically 25 to 35% too narrow, by our tests.", "With spin–orbit coupling a gap in r²SCAN is usually too narrow, so it needn't be nearer the real one than the gap without."], "caution": "Some of these results are doubtful; see the notes after them.", "values": {"formation_energy_eV_per_atom": -2.595, "energy_above_hull_meV_per_atom": 0, "band_gap_eV": 4.22, "gap_is_direct": false, "least_direct_gap_eV": 4.56, "density_g_per_cm3": 6.6, "volume_Å3_per_atom": 24.84, "magnetic_order": "none", "formation_energy_with_spin_orbit_eV_per_atom": -2.584, "band_gap_with_spin_orbit_eV": 4.03, "least_direct_gap_with_spin_orbit_eV": 4.46, "dimensions_of_bonding": 3, "is_polar": false, "nearest_neighbours_Å": {"Tl–F": 2.18, "Fr–F": 2.93}, "neighbours": {"Fr1": "6 F (2 at 2.93, 2 at 2.96 and 2 at 2.99 Å) [FrF₆ octahedron, angles 85 to 95°]", "Fr2": "8 F at 3.06 to 3.63 Å [3 more F at 4.09 to 4.20 Å]", "Tl": "6 F (4 at 2.18 and 2 at 2.19 Å) [TlF₆ octahedron]", "F1": "1 Tl at 2.18 Å and 3 Fr (1 at 2.96, 1 at 3.07 and 1 at 3.15 Å)", "F2": "1 Tl at 2.18 Å and 4 Fr at 2.93 to 3.63 Å", "F3": "1 Tl at 2.19 Å and 4 Fr at 2.99 to 3.62 Å"}, "lowest_mixture_of_other_formulas": [{"formula": "Fr2TlF5", "space_group": "P4/mmm", "share_of_atoms": 0.8, "formation_energy_eV_per_atom": -2.514, "structure_is_by_analogy": true}, {"formula": "FrF", "space_group": "Fm-3m", "share_of_atoms": 0.2, "formation_energy_eV_per_atom": -2.761, "structure_is_by_analogy": true}], "energy_above_that_mixture_meV_per_atom": -32}, "structure": {"cell": {"a": 7.026, "b": 7.125, "c": 12.071, "beta": 124.7}, "sites": [["Fr", "2a", 0, 0, 0], ["Fr", "4e", 0.2626, 0.0349, 0.7517], ["Tl", "2d", 0.5, 0, 0.5], ["F", "4e", 0.206, 0.0364, 0.2915], ["F", "4e", 0.2961, 0.6805, 0.0403], ["F", "4e", 0.3822, 0.2438, 0.5554]], "relaxed_in": "r²SCAN", "before_relaxation": {"source": "a guess, made by putting other elements into another crystal's structure, with its cell estimated from like compounds, by learned potentials and a fit to DFT's volumes", "space_group": "P2_1/c", "cell": {"a": 7.003, "b": 7.21, "c": 12.136, "beta": 124.9}, "sites": [["Fr", "2a", 0, 0, 0], ["Fr", "4e", 0.2588, 0.0384, 0.7473], ["Tl", "2d", 0.5, 0, 0.5], ["F", "4e", 0.1996, 0.0479, 0.288], ["F", "4e", 0.283, 0.6783, 0.0373], ["F", "4e", 0.3867, 0.2461, 0.561]]}}, "notes_on_the_results": {"notes": ["Started from a learned potential's guess instead, DFT relaxes the crystal into another form, which isn't clearly lower.", "The relaxed crystal is itself among the listed phases, one built by analogy with a form of Cs₃TlF₆.", "No moments survive from a start with parallel spins.", "The band gap is indirect, from the zone-boundary point k = (0.5, 0, 0) to Γ. The least direct gap lies at Γ. Here k is in the reciprocal axes of the conventional cell."]}, "run_times": {"relaxation_and_ground_state": ["The learned potential PET-MAD, first guess at the structure, which DFT may not use (20 atoms): 17 s on 4 vCPUs (AMD EPYC).", "Our DFT code, r²SCAN single point, 3 runs (20 atoms): from 31 s (18 k-points) to 2.3 min (24 k-points, spin-polarised) on 4 vCPUs (Intel Xeon), summing to 3.9 min.", "Our DFT code, r²SCAN single point (20 atoms, 90 k-points): 26 s on 16 vCPUs (Intel Xeon).", "Our DFT code, r²SCAN relaxation, 4 runs (20 atoms): from 39 s (18 k-points, 4 steps) to 1.7 min (18 k-points, 11 steps) on 16 vCPUs (Intel Xeon), summing to 4.7 min.", "Our DFT code, r²SCAN single point with band energies, 2 runs (20 atoms, 24 k-points): 23 s (bands at 40 k-points) and 37 s (bands at 54 k-points) on 16 vCPUs (Intel Xeon).", "Our DFT code, r²SCAN+SOC single point with band energies, 2 runs (20 atoms, 18 k-points): 3.6 min (bands at 13 k-points) and 59 min (with a search for the band edges over many further k-points) on 16 vCPUs (Intel Xeon).", "Together these used 19 vCPU-hours."]}}